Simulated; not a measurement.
{"material": "Cmcm ZrSi₂(010) on P-31m SrSb₂O₆(10-12)", "family": "metals on semiconductors and insulators", "design": {"substrate": "SrSb2O6", "film": "ZrSi2", "fit": 1}, "method": "One abrupt interface between two stoichiometric slabs in vacuum, at 0 K, with the film strained to the substrate. Indices are on the axes of each space group's standard setting. Each crystal was relaxed beforehand in r²SCAN+rVV10 in VASP. The learned potential PET-MAD ranked its faces and endings, and with D3 chose the arrangement, and but for magnetic metals and some other magnets set the film's thinning and inner displacements and each slab's far face, which DFT holds as they are. r²SCAN+rVV10 in our DFT code (PAW, 480 eV, dipole correction) relaxed up to 6 Å on each side of the interface, and the same atoms of each slab alone, for up to three pairs of endings. The values are those of the pair with the highest work of separation less the cost of its two cuts, which is the potential's less what the bare slabs gain in DFT. Band edges are those of the unstrained bulk crystals in HSE06, plus any spin–orbit shift from r²SCAN in VASP, lined up by the atoms' potentials in each slab's middle, and followed to the interface along any field there.", "check_against_measurements": {"summary": "The barriers were compared with published measurements on 249 pairs, whatever face was measured and with a pair's two barriers related by its measured gap, and were 0.45 eV off for electrons and 0.53 for holes (root mean square), with the largest misses on wide gaps. Their differences between two substrates under one metal beat predicting none, though for electrons only narrowly without the gaps of over 5 eV, but those between two metals on one substrate didn't: they were 0.44 eV off against 0.38, though 70% of those measured at 0.2 eV or more had the right sign. The works were compared with those of 62 pairs, mostly from liquid drops on ceramics or glass and then raised by 28% (the median by which the solid metals' calculated surface energies exceed their liquids' measured surface tensions), and were 0.76 J/m² too high on average, most of all on nitrides, SiC and diamond, and their differences were worse than predicting none (1.04 against 0.54 J/m²). The dipole is unchecked. Where two metals' barriers were calculated to differ by 0.65 eV or more, the measured difference was typically a third of that, so a ranking of metals is the calculation's, and may not hold in real contacts. The 25 electron barriers that were calculated at 0.6 eV or less, with 1.5 eV or more for holes, were 0.5 eV too low on average. About a fifth of the library was added after this comparison: most of its magnets, ordered alloys and semimetals, every crystal of over 24 atoms, and those with Pr, Nd or a noble gas. Eleven electron barriers with those metals, seven of them Cr's, were then 0.77 eV off, or 0.43 without Cr on BN, which was 2.2 eV too low. Three more were stopped unfinished.", "properties": {"electron barrier": {"bar": "missed, with an error in a change of substrate of 0.63 eV, against a bar of 0.40 and 1.31 for predicting no change", "least_change_taken_as_resolved": "0.65 eV"}, "hole barrier": {"bar": "missed, with an error in a change of substrate of 0.80 eV, against a bar of 0.40 and 1.71 for predicting no change", "least_change_taken_as_resolved": "0.8 eV"}}, "failed": {"a barrier's change between two metals on one substrate": "an error of 0.44 eV, against a bar of 0.40 and 0.38 for predicting no change", "work of separation": "an error in a change of 1.04 J/m², against a bar of 0.45 and 0.54 for predicting no change"}}, "known_limit": "Against measurements of liquid metals on crystals with a gap, this method's works of separation did worse than predicting no change. They are those of ideal, clean faces, and can be many times the measured ones, above all on diamond, SiC and nitrides.", "warnings": ["Nothing tests how far the two crystals would react in time, or whether this interface could be grown. Other faces, endings or oxygen contents can give very different values."], "caution": "Some of these results are doubtful; see the notes after them.", "substrate": {"formula": "SrSb2O6", "space_group": "P-31m", "lattice_lengths_A": [5.286, 5.286, 5.347], "face": "(10-12)", "cells_in_the_ending": 1, "outer_planes_before_relaxing": "SbO, O at 0.5 Å, SrO₂ at 1.0 Å, SbO at 1.6 Å", "on_the_relaxed_bare_face": "each element's outermost atom lies at a depth of 0.0 Å for O, 0.7 Å for Sb and 1.1 Å for Sr", "hse06_gap_eV": 4.86, "r2scan_rvv10_gap_without_spin_orbit_coupling_eV": 3.7, "spin_orbit_coupling_included": true, "bare_ionisation_energy_eV": 8.8, "bare_electron_affinity_eV": 3.95}, "film": {"formula": "ZrSi2", "space_group": "Cmcm", "lattice_lengths_A": [3.682, 14.811, 3.664], "face": "(010)", "cells_in_the_ending": 1, "outer_planes_before_relaxing": "Zr, Si at 0.8 Å, Si at 2.3 Å", "on_the_relaxed_bare_face": "each element's outermost atom lies at a depth of 0.0 Å for Si and 0.6 Å for Zr", "note": "The lattice lengths are the unstrained crystal's, and the bare levels the strained film's.", "bare_work_function_eV": 4.11}, "fit": "4 cells of ZrSi₂(010) on 1 of SrSb₂O₆(10-12), with [101] along [1-210], in 56.0 Å² and 120 atoms; the film is strained by +2.2% and +1.6% in the plane and −1.1% along its normal", "values": {"electron_barrier_eV": 0.02, "hole_barrier_eV": 4.84, "work_of_separation_J_per_m2": 2.54, "shortest_distance_across_A": 1.92, "interface_dipole_eV": 0.15}, "standard_errors": {"electron_barrier_eV": 0.2, "hole_barrier_eV": 0.2, "interface_dipole_eV": 0.2}, "definitions": {"electron_barrier_eV": "The substrate's conduction edge less the Fermi level.", "hole_barrier_eV": "The Fermi level less the substrate's valence edge.", "work_of_separation_J_per_m2": "The energy to part the interface into two relaxed slabs, with the film still strained.", "shortest_distance_across_A": "The shortest distance between an atom of the substrate and one of the film.", "interface_dipole_eV": "How far joining raises the film's levels against the substrate's, from where a common vacuum level puts them.", "standard_errors": "Rough allowances for tied endings, a field in a slab, charge in r²SCAN's bands or a semimetal's gap on the k-mesh. They aren't statistical, and leave out the method's own error."}, "search": ["the learned potential PET-MAD, with D3's dispersion, relaxed 32 placings of 3 pairs of endings, and has a work of separation of 2.77 J/m² for this one", "SrSb₂O₆ ends, before relaxing and in one cell of its face, in SbO, O at 0.5 Å, SrO₂ at 1.0 Å, SbO at 1.6 Å", "ZrSi₂ ends, before relaxing and in one cell of its face, in Zr, Si at 0.8 Å, Si at 2.3 Å"], "other_endings": ["in the same DFT with ZrSi₂ ending in Si, Zr at 0.8 Å, Si₂ at 2.9 Å, which ranks 0.79 J/m² behind: electron barrier 0.17 eV, hole barrier 4.68 eV, dipole +0.03 eV and work of separation 1.77 J/m², with a bare work function of 4.15 eV for ZrSi₂ and Si–O nearest across (its joined cell's furthest atom, of O, moved 2.25 Å; less sure, for charge in r²SCAN's own bands, a rearranged joined cell and the start of a reaction or of mixing)", "in the same DFT with ZrSi₂ ending in Si₂, Zr at 2.1 Å, Si at 2.9 Å, which ranks 0.83 J/m² behind: electron barrier 0.47 eV, hole barrier 4.39 eV, dipole +1.03 eV and work of separation 1.85 J/m², with a bare work function of 5.45 eV for ZrSi₂ and Si–O nearest across (its joined cell's furthest atom, of O, moved 1.04 Å)"], "bonding": "shortest distance across 1.92 Å (Zr–O, the film's atom first); contacts within 1.17 times their covalent radii and 0.7 Å of both atoms' shortest: Zr–O 10.7 per nm² at 1.92–2.23 Å, Si–Sr 1.8 per nm² at 3.39 Å", "structure": {"cell_A": [[5.286, 0.0, 0.0], [0.0, 10.603, 0.0], [0.0, 0.0, 46.08]], "symbols": "O Sb O O Sr O O Sb O O Sb O O Sr O O Sb O O Sb O O Sr O O Sb O O Sb O O Sr O O Sb O O Sb O O Sr O O Sb O O Sb O O Sr O O Sb O O Sb O O Sr O O Sb O O Sb O O Sr O O Sb O Si Si Zr Si Si Zr Si Si Zr Si Si Zr Si Si Zr Si Si Zr Si Si Zr Si Si Zr Si Si Zr Si Si Zr Si Si Zr Si Si Zr Si Si Zr Si Si Zr Si Si Zr Si Si Zr", "substrate_atoms": 72, "positions_from_the_learned_potential_A": [[3.18, 9.72, 7.04], [2.91, 7.9, 7.7], [2.02, 6.42, 7.03], [1.01, 0.94, 7.84], [2.6, 4.29, 8.16], [4.48, 7.19, 8.37], [3.61, 1.9, 8.4], [2.61, 0.16, 8.67], [1.99, 8.86, 9.15], [0.6, 3.42, 9.3], [5.28, 1.49, 9.44], [4.27, 10.4, 9.74], [3.61, 4.82, 10.27], [5.27, 8.17, 10.4], [1.64, 0.8, 10.34], [1.0, 5.81, 10.8], [5.28, 4.1, 11.09], [4.62, 2.24, 11.21], [3.29, 7.29, 11.71], [2.63, 5.42, 11.9], [1.64, 3.71, 12.15], [1.0, 8.79, 12.57], [2.64, 1.44, 12.65], [4.29, 4.69, 12.74], [3.64, 9.76, 13.14], [2.64, 8.06, 13.42], [1.99, 6.18, 13.61], [0.65, 0.65, 14.01], [0.0, 9.38, 14.19], [4.29, 7.67, 14.48], [3.64, 2.14, 14.88], [-0.0, 5.39, 14.96], [1.65, 8.65, 15.05], [1.0, 3.11, 15.44], [5.29, 1.41, 15.73], [4.64, 10.14, 15.92], [3.29, 4.6, 16.32], [2.64, 2.73, 16.5], [1.65, 1.02, 16.79], [1.0, 6.09, 17.19], [2.64, 9.35, 17.27], [4.29, 2.0, 17.36], [3.64, 7.07, 17.75], [2.64, 5.36, 18.04], [1.99, 3.49, 18.23], [0.65, 8.56, 18.62], [0.0, 6.68, 18.81], [4.29, 4.98, 19.1], [3.64, 10.05, 19.49], [-0.0, 2.7, 19.58], [1.62, 5.89, 19.66], [1.01, 0.44, 20.14], [5.27, 9.3, 20.34], [4.61, 7.43, 20.5], [3.61, 1.74, 21.17], [2.65, 0.02, 21.19], [1.54, 8.99, 21.59], [1.68, 3.51, 22.18], [3.11, 5.79, 21.48], [4.22, 9.72, 21.98], [4.37, 3.91, 22.28], [3.17, 2.52, 23.01], [2.11, 0.84, 22.98], [0.88, 6.07, 22.73], [0.53, 4.34, 23.62], [4.52, 1.81, 24.39], [0.13, 7.92, 24.67], [0.16, 10.22, 23.93], [2.72, 3.74, 24.6], [2.47, 9.4, 24.79], [1.92, 7.42, 23.92], [1.62, 6.09, 25.43], [1.28, 8.59, 39.04], [1.28, 5.93, 39.05], [2.6, 7.26, 36.9], [5.24, 7.26, 36.18], [3.92, 8.58, 34.63], [1.28, 8.58, 33.86], [2.6, 9.9, 31.73], [2.6, 7.25, 31.74], [1.3, 5.91, 29.61], [1.29, 8.6, 28.93], [2.72, 7.28, 27.49], [2.62, 9.81, 26.64], [1.28, 3.29, 39.04], [1.28, 0.63, 39.05], [2.6, 1.96, 36.9], [5.24, 1.96, 36.18], [3.92, 3.28, 34.63], [1.28, 3.28, 33.86], [2.6, 4.6, 31.73], [2.6, 1.95, 31.74], [1.27, 0.64, 29.63], [1.25, 3.24, 28.8], [2.42, 1.86, 27.24], [2.56, 4.54, 26.47], [3.93, 5.94, 39.04], [3.92, 3.28, 39.05], [5.24, 4.61, 36.9], [2.6, 4.61, 36.18], [1.28, 5.93, 34.63], [3.92, 5.93, 33.86], [5.25, 7.25, 31.73], [5.25, 4.6, 31.74], [3.9, 3.27, 29.61], [3.95, 5.9, 28.96], [5.15, 4.55, 27.32], [0.09, 7.23, 26.6], [3.93, 0.64, 39.04], [3.92, 8.58, 39.05], [5.24, 9.91, 36.9], [2.6, 9.91, 36.18], [1.28, 0.62, 34.63], [3.92, 0.62, 33.86], [5.25, 1.95, 31.73], [5.25, 9.91, 31.74], [3.95, 8.6, 29.66], [3.92, 0.67, 28.83], [5.27, 9.97, 27.31], [4.98, 2.0, 26.43]], "relaxed_positions_A": [[3.18, 9.72, 7.04], [2.91, 7.9, 7.7], [2.02, 6.42, 7.03], [1.01, 0.94, 7.84], [2.6, 4.29, 8.16], [4.48, 7.19, 8.37], [3.61, 1.9, 8.4], [2.61, 0.16, 8.67], [1.99, 8.86, 9.15], [0.6, 3.42, 9.3], [5.28, 1.49, 9.44], [4.27, 10.4, 9.74], [3.61, 4.82, 10.27], [5.27, 8.17, 10.4], [1.64, 0.8, 10.34], [1.0, 5.81, 10.8], [5.28, 4.1, 11.09], [4.62, 2.24, 11.21], [3.29, 7.29, 11.71], [2.63, 5.42, 11.9], [1.64, 3.71, 12.15], [1.0, 8.79, 12.57], [2.64, 1.44, 12.65], [4.29, 4.69, 12.74], [3.64, 9.76, 13.14], [2.64, 8.06, 13.42], [1.99, 6.18, 13.61], [0.65, 0.65, 14.01], [0.0, 9.38, 14.19], [4.29, 7.67, 14.48], [3.64, 2.14, 14.88], [0.0, 5.39, 14.96], [1.65, 8.65, 15.05], [1.0, 3.11, 15.44], [5.29, 1.41, 15.73], [4.64, 10.14, 15.92], [3.29, 4.6, 16.32], [2.64, 2.73, 16.5], [1.65, 1.02, 16.79], [1.0, 6.09, 17.19], [2.64, 9.35, 17.27], [4.29, 2.0, 17.36], [3.64, 7.07, 17.75], [2.64, 5.36, 18.04], [1.99, 3.49, 18.23], [0.65, 8.56, 18.62], [0.0, 6.68, 18.81], [4.29, 4.98, 19.1], [3.64, 10.05, 19.49], [0.0, 2.7, 19.58], [1.63, 5.89, 19.64], [1.02, 0.43, 20.1], [5.27, 9.31, 20.35], [4.61, 7.43, 20.48], [3.61, 1.73, 21.15], [2.64, 0.03, 21.19], [1.54, 8.99, 21.56], [1.68, 3.49, 22.13], [3.12, 5.8, 21.52], [4.21, 9.71, 21.96], [4.36, 3.9, 22.24], [3.16, 2.54, 23.01], [2.09, 0.84, 22.96], [0.92, 6.06, 22.67], [0.55, 4.35, 23.58], [4.5, 1.82, 24.38], [0.12, 7.92, 24.62], [0.13, 10.23, 23.93], [2.63, 3.76, 24.54], [2.4, 9.41, 24.77], [1.92, 7.43, 23.94], [1.57, 6.05, 25.37], [1.28, 8.57, 39.09], [1.27, 5.91, 39.09], [2.59, 7.24, 36.94], [5.23, 7.24, 36.22], [3.91, 8.56, 34.68], [1.27, 8.56, 33.9], [2.59, 9.88, 31.78], [2.59, 7.24, 31.79], [1.29, 5.89, 29.65], [1.27, 8.58, 28.9], [2.71, 7.26, 27.48], [2.59, 9.82, 26.64], [1.28, 3.27, 39.09], [1.27, 0.61, 39.09], [2.59, 1.94, 36.94], [5.23, 1.94, 36.22], [3.91, 3.26, 34.68], [1.27, 3.26, 33.9], [2.59, 4.58, 31.78], [2.59, 1.94, 31.79], [1.26, 0.61, 29.66], [1.23, 3.23, 28.82], [2.43, 1.88, 27.24], [2.55, 4.55, 26.49], [3.92, 5.92, 39.09], [3.91, 3.26, 39.09], [5.23, 4.59, 36.94], [2.59, 4.59, 36.22], [1.27, 5.91, 34.68], [3.91, 5.91, 33.9], [5.24, 7.23, 31.78], [5.24, 4.59, 31.79], [3.9, 3.26, 29.64], [3.95, 5.88, 28.95], [5.15, 4.54, 27.31], [0.08, 7.2, 26.56], [3.92, 0.62, 39.09], [3.91, 8.56, 39.09], [5.23, 9.89, 36.94], [2.59, 9.89, 36.22], [1.27, 0.61, 34.68], [3.91, 0.61, 33.9], [5.24, 1.93, 31.78], [5.24, 9.89, 31.79], [3.94, 8.57, 29.67], [3.91, 0.64, 28.84], [5.23, 9.92, 27.3], [5.0, 1.97, 26.46]], "largest_force_eV_per_A": 0.057}, "notes_on_the_results": {"warnings": ["The Fermi level has reached r²SCAN's own conduction band, whose carriers hold it back, so the barriers are less sure. The edges are read just behind the relaxed atoms.", "The joined cell has rearranged, moving an atom of O in SrSb₂O₆ by 2.6 Å, and another search could end elsewhere.", "The crystals have begun to react or mix, and the values include that. These atoms have lost at least half of their shortest bonds to their own crystal, and are bonded to the other: 2 O of SrSb₂O₆ (from Sb to Zr).", "Alone, the slab of ZrSi₂ has rearranged, moving an atom of Si by 1.2 Å. Its bare levels are that slab's, and the work is measured against it."]}, "run_times": ["structure search with the learned potential PET-MAD and D3 (120 atoms): 342 s on 16 vCPUs (AMD EPYC).", "r²SCAN+rVV10 potentials and edges of a bulk crystal in our DFT code (9 atoms): 5 s on 16 vCPUs (AMD EPYC).", "HSE06 band edges of a bulk crystal in our DFT code (9 atoms): 9 s on 16 vCPUs (AMD EPYC).", "r²SCAN+rVV10 relaxation of a slab in our DFT code, 7 runs (48 to 120 atoms): 38 to 1,010 s each on 16 vCPUs (Intel Xeon).", "r²SCAN+rVV10 single point of a slab in our DFT code, 7 runs (48 to 120 atoms): 28 to 426 s each on 16 vCPUs (Intel Xeon)."]}